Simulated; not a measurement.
{"material": "I4/m Nb₅Se₄(100) on Pnma Sb₂S₃(100)", "family": "metals on semiconductors and insulators", "design": {"substrate": "Sb2S3", "film": "Nb5Se4", "fit": 1}, "method": "One abrupt interface between two stoichiometric slabs in vacuum, at 0 K, with the film strained to the substrate. Indices are on the axes of each space group's standard setting. Each crystal was relaxed beforehand in r²SCAN+rVV10 in VASP. The learned potential PET-MAD ranked its faces and endings, and with D3 chose the arrangement, and but for magnetic metals and some other magnets set the film's thinning and inner displacements and each slab's far face, which DFT holds as they are. r²SCAN+rVV10 in our DFT code (PAW, 480 eV, dipole correction) relaxed up to 6 Å on each side of the interface, and the same atoms of each slab alone, for up to three pairs of endings. The values are those of the pair with the highest work of separation less the cost of its two cuts, which is the potential's less what the bare slabs gain in DFT. Band edges are those of the unstrained bulk crystals in HSE06, plus any spin–orbit shift from r²SCAN in VASP, lined up by the atoms' potentials in each slab's middle, and followed to the interface along any field there.", "check_against_measurements": {"summary": "The barriers were compared with published measurements on 249 pairs, whatever face was measured and with a pair's two barriers related by its measured gap, and were 0.45 eV off for electrons and 0.53 for holes (root mean square), with the largest misses on wide gaps. Their differences between two substrates under one metal beat predicting none, though for electrons only narrowly without the gaps of over 5 eV, but those between two metals on one substrate didn't: they were 0.44 eV off against 0.38, though 70% of those measured at 0.2 eV or more had the right sign. The works were compared with those of 62 pairs, mostly from liquid drops on ceramics or glass and then raised by 28% (the median by which the solid metals' calculated surface energies exceed their liquids' measured surface tensions), and were 0.76 J/m² too high on average, most of all on nitrides, SiC and diamond, and their differences were worse than predicting none (1.04 against 0.54 J/m²). The dipole is unchecked. Where two metals' barriers were calculated to differ by 0.65 eV or more, the measured difference was typically a third of that, so a ranking of metals is the calculation's, and may not hold in real contacts. The 25 electron barriers that were calculated at 0.6 eV or less, with 1.5 eV or more for holes, were 0.5 eV too low on average. About a fifth of the library was added after this comparison: most of its magnets, ordered alloys and semimetals, every crystal of over 24 atoms, and those with Pr, Nd or a noble gas. Eleven electron barriers with those metals, seven of them Cr's, were then 0.77 eV off, or 0.43 without Cr on BN, which was 2.2 eV too low. Three more were stopped unfinished.", "properties": {"electron barrier": {"bar": "missed, with an error in a change of substrate of 0.63 eV, against a bar of 0.40 and 1.31 for predicting no change", "least_change_taken_as_resolved": "0.65 eV"}, "hole barrier": {"bar": "missed, with an error in a change of substrate of 0.80 eV, against a bar of 0.40 and 1.71 for predicting no change", "least_change_taken_as_resolved": "0.8 eV"}}, "failed": {"a barrier's change between two metals on one substrate": "an error of 0.44 eV, against a bar of 0.40 and 0.38 for predicting no change", "work of separation": "an error in a change of 1.04 J/m², against a bar of 0.45 and 0.54 for predicting no change"}}, "known_limit": "Against measurements of liquid metals on crystals with a gap, this method's works of separation did worse than predicting no change. They are those of ideal, clean faces, and can be many times the measured ones, above all on diamond, SiC and nitrides.", "warnings": ["Nothing tests how far the two crystals would react in time, or whether this interface could be grown. Other faces, endings or oxygen contents can give very different values."], "caution": "Some of these results are doubtful; see the notes after them.", "substrate": {"formula": "Sb2S3", "space_group": "Pnma", "lattice_lengths_A": [11.443, 3.839, 11.22], "face": "(100)", "cells_in_the_ending": 1, "outer_planes_before_relaxing": "S, SbS at 0.8 Å, SbS at 1.9 Å, SbS at 2.8 Å", "on_the_relaxed_bare_face": "each element's outermost atom lies at a depth of 0.0 Å for S and 0.7 Å for Sb", "hse06_gap_eV": 1.78, "r2scan_rvv10_gap_without_spin_orbit_coupling_eV": 1.47, "spin_orbit_coupling_included": true, "bare_ionisation_energy_eV": 5.78, "bare_electron_affinity_eV": 4.0}, "film": {"formula": "Nb5Se4", "space_group": "I4/m", "lattice_lengths_A": [9.904, 9.904, 3.444], "face": "(100)", "cells_in_the_ending": 1, "outer_planes_before_relaxing": "Se, Nb at 0.9 Å, Nb at 1.5 Å, Se at 2.2 Å", "on_the_relaxed_bare_face": "each element's outermost atom lies at a depth of 0.0 Å for Se and 1.4 Å for Nb", "note": "The lattice lengths are the unstrained crystal's, and the bare levels the strained film's.", "bare_work_function_eV": 4.12}, "fit": "4 cells of Nb₅Se₄(100) on 3 of Sb₂S₃(100), with [012] along [010], in 129.2 Å² and 228 atoms; the film is strained by −0.7% and −4.7% in the plane and +3.0% along its normal", "values": {"electron_barrier_eV": 0.6, "hole_barrier_eV": 1.18, "work_of_separation_J_per_m2": 0.15, "shortest_distance_across_A": 2.47, "interface_dipole_eV": -0.49}, "standard_errors": {}, "definitions": {"electron_barrier_eV": "The substrate's conduction edge less the Fermi level.", "hole_barrier_eV": "The Fermi level less the substrate's valence edge.", "work_of_separation_J_per_m2": "The energy to part the interface into two relaxed slabs, with the film still strained.", "shortest_distance_across_A": "The shortest distance between an atom of the substrate and one of the film.", "interface_dipole_eV": "How far joining raises the film's levels against the substrate's, from where a common vacuum level puts them."}, "search": ["the learned potential PET-MAD, with D3's dispersion, relaxed 32 placings, and has a work of separation of 0.29 J/m² for this one", "Sb₂S₃ ends, before relaxing and in one cell of its face, in S, SbS at 0.8 Å, SbS at 1.9 Å, SbS at 2.8 Å", "Nb₅Se₄ ends, before relaxing and in one cell of its face, in Se, Nb at 0.9 Å, Nb at 1.5 Å, Se at 2.2 Å"], "other_endings": [], "bonding": "shortest distance across 2.47 Å (Nb–S, the film's atom first); contacts within 1.17 times their covalent radii and 0.7 Å of both atoms' shortest: Nb–S 2.3 per nm² at 2.47–3.05 Å", "structure": {"cell_A": [[-11.517, 0.0, 0.0], [-3.839, -11.22, 0.0], [0.0, 0.0, 53.76]], "symbols": "S Sb S S Sb Sb S S Sb S S Sb S S Sb Sb S S Sb S S Sb S S Sb Sb S S Sb S S Sb S S Sb Sb S S Sb S S Sb S S Sb Sb S S Sb S S Sb S S Sb Sb S S Sb S S Sb S S Sb Sb S S Sb S S Sb S S Sb Sb S S Sb S S Sb S S Sb Sb S S Sb S S Sb S S Sb Sb S S Sb S S Sb S S Sb Sb S S Sb S S Sb S S Sb Sb S S Sb S Se Nb Nb Se Nb Se Nb Nb Se Se Nb Nb Se Nb Se Nb Nb Se Se Nb Nb Se Nb Se Nb Nb Se Se Nb Nb Se Nb Se Nb Nb Se Se Nb Nb Se Nb Se Nb Nb Se Se Nb Nb Se Nb Se Nb Nb Se Se Nb Nb Se Nb Se Nb Nb Se Se Nb Nb Se Nb Se Nb Nb Se Se Nb Nb Se Nb Se Nb Nb Se Se Nb Nb Se Nb Se Nb Nb Se Se Nb Nb Se Nb Se Nb Nb Se Se Nb Nb Se Nb Se Nb Nb Se", "substrate_atoms": 120, "positions_from_the_learned_potential_A": [[-10.57, -9.14, 7.01], [-8.65, -10.79, 7.7], [-8.65, -6.27, 7.75], [-10.56, -1.45, 8.83], [-10.56, -7.39, 8.94], [-8.64, -3.62, 9.69], [-8.64, -9.91, 9.97], [-10.56, -4.97, 10.72], [-10.57, -0.42, 11.06], [-8.64, -2.2, 11.74], [-10.56, -7.75, 12.74], [-8.64, -6.0, 13.39], [-8.64, -10.54, 13.67], [-10.56, -4.24, 14.51], [-10.56, -9.27, 14.76], [-8.64, -1.95, 15.41], [-8.64, -6.98, 15.66], [-10.56, -0.68, 16.51], [-10.56, -5.22, 16.78], [-8.64, -3.47, 17.43], [-10.56, -9.08, 18.46], [-8.64, -10.83, 19.12], [-8.64, -6.29, 19.39], [-10.56, -1.37, 20.24], [-10.56, -7.56, 20.48], [-8.64, -3.66, 21.14], [-8.64, -9.85, 21.38], [-10.56, -4.93, 22.23], [-10.56, -0.39, 22.5], [-8.64, -2.14, 23.15], [-10.44, -7.85, 24.16], [-8.73, -6.08, 24.8], [-8.56, -10.52, 25.14], [-10.65, -4.29, 26.0], [-10.63, -9.13, 26.25], [-8.47, -2.04, 26.8], [-8.63, -6.91, 27.16], [-3.9, -10.92, 29.07], [-10.62, -5.26, 28.26], [-9.01, -3.31, 28.99], [-6.73, -9.14, 7.01], [-4.81, -10.79, 7.7], [-4.81, -6.27, 7.75], [-6.72, -1.45, 8.83], [-6.73, -7.39, 8.94], [-4.8, -3.62, 9.69], [-4.8, -9.91, 9.97], [-6.72, -4.97, 10.72], [-6.73, -0.42, 11.06], [-4.8, -2.2, 11.74], [-6.72, -7.75, 12.74], [-4.8, -6.0, 13.39], [-4.8, -10.54, 13.67], [-6.72, -4.24, 14.51], [-6.72, -9.27, 14.76], [-4.8, -1.95, 15.41], [-4.8, -6.98, 15.66], [-6.72, -0.68, 16.51], [-6.72, -5.22, 16.78], [-4.8, -3.47, 17.43], [-6.72, -9.08, 18.46], [-4.8, -10.83, 19.12], [-4.8, -6.29, 19.39], [-6.72, -1.37, 20.24], [-6.72, -7.56, 20.48], [-4.8, -3.66, 21.14], [-4.8, -9.85, 21.38], [-6.72, -4.93, 22.23], [-6.72, -0.39, 22.5], [-4.8, -2.14, 23.15], [-6.71, -7.81, 24.21], [-4.84, -6.07, 24.69], [-4.79, -10.63, 25.35], [-7.0, -3.92, 25.96], [-6.71, -9.32, 26.3], [-4.66, -1.69, 26.48], [-4.99, -6.81, 27.11], [-6.6, -0.81, 27.78], [-6.62, -5.13, 28.11], [-4.61, -3.52, 28.39], [-14.4, -9.14, 7.01], [-12.48, -10.79, 7.7], [-12.48, -6.27, 7.75], [-2.88, -1.45, 8.83], [-2.89, -7.39, 8.94], [-12.48, -3.62, 9.69], [-12.48, -9.91, 9.97], [-2.88, -4.97, 10.72], [-2.89, -0.42, 11.06], [-0.97, -2.2, 11.74], [-2.88, -7.75, 12.74], [-12.48, -6.0, 13.39], [-12.48, -10.54, 13.67], [-2.88, -4.24, 14.51], [-14.4, -9.27, 14.76], [-0.96, -1.95, 15.41], [-12.48, -6.98, 15.66], [-2.88, -0.68, 16.51], [-2.88, -5.22, 16.78], [-12.48, -3.47, 17.43], [-14.4, -9.08, 18.46], [-12.48, -10.83, 19.12], [-12.48, -6.29, 19.39], [-2.88, -1.37, 20.24], [-2.88, -7.56, 20.48], [-12.48, -3.66, 21.14], [-12.48, -9.85, 21.38], [-2.88, -4.93, 22.23], [-2.88, -0.39, 22.5], [-0.96, -2.14, 23.15], [-3.04, -7.72, 24.24], [-12.48, -5.84, 24.81], [-12.6, -10.39, 25.24], [-2.68, -4.26, 25.8], [-14.47, -9.18, 26.33], [-0.94, -1.53, 27.71], [-12.38, -7.1, 27.0], [-3.17, -0.56, 28.15], [-2.8, -5.17, 28.08], [-12.62, -3.61, 29.28], [-5.45, -6.4, 46.75], [-12.77, -9.69, 45.37], [-7.13, -5.5, 44.84], [-12.29, -7.29, 44.13], [-6.74, -3.16, 43.32], [-7.05, -7.52, 43.01], [-11.9, -9.07, 42.17], [-6.85, -5.32, 41.5], [-10.03, -7.64, 41.22], [-13.99, -8.48, 40.61], [-9.54, -5.22, 40.36], [-12.08, -7.03, 39.66], [-7.33, -5.75, 38.96], [-9.59, -7.34, 38.38], [-11.85, -8.93, 37.81], [-9.01, -4.85, 37.12], [-11.57, -6.67, 36.4], [-5.27, -6.27, 35.96], [-9.14, -7.0, 35.6], [-12.29, -9.46, 35.15], [-7.46, -5.5, 34.4], [-12.01, -7.08, 33.78], [-6.61, -3.01, 33.38], [-7.14, -7.56, 32.62], [-11.84, -9.29, 32.22], [-6.95, -5.0, 31.62], [-13.73, -8.28, 30.61], [-7.37, -3.59, 46.75], [-3.17, -6.89, 45.37], [-9.05, -2.7, 44.84], [-2.69, -4.49, 44.13], [-8.66, -0.35, 43.32], [-8.97, -4.72, 43.01], [-2.3, -6.27, 42.17], [-8.77, -2.52, 41.5], [-11.95, -4.84, 41.22], [-4.39, -5.67, 40.61], [-11.46, -2.41, 40.36], [-2.49, -4.22, 39.66], [-9.25, -2.95, 38.96], [-11.51, -4.54, 38.38], [-2.25, -6.12, 37.81], [-10.93, -2.04, 37.12], [-1.96, -3.86, 36.43], [-7.1, -3.38, 36.05], [-11.05, -4.24, 35.61], [-2.8, -6.47, 35.15], [-9.19, -3.01, 34.41], [-2.21, -4.13, 33.83], [-8.78, -0.41, 33.25], [-9.4, -4.96, 32.57], [-2.48, -6.13, 32.24], [-8.59, -2.67, 31.47], [-4.58, -5.84, 30.64], [-3.53, -9.2, 46.75], [-7.01, -1.28, 45.37], [-5.21, -8.31, 44.84], [-10.37, -10.1, 44.13], [-4.82, -5.96, 43.32], [-5.13, -10.33, 43.01], [-6.14, -0.66, 42.17], [-4.93, -8.13, 41.5], [-8.11, -10.45, 41.22], [-8.23, -0.06, 40.61], [-7.62, -8.02, 40.36], [-10.17, -9.83, 39.66], [-5.41, -8.56, 38.96], [-7.67, -10.15, 38.38], [-6.09, -0.51, 37.81], [-7.09, -7.65, 37.12], [-9.64, -9.46, 36.43], [-3.25, -9.0, 36.03], [-7.21, -9.85, 35.61], [-6.65, -0.84, 35.16], [-5.33, -8.64, 34.41], [-9.89, -9.71, 33.83], [-4.94, -6.06, 33.3], [-5.54, -10.63, 32.59], [-6.32, -0.49, 32.26], [-4.72, -8.33, 31.61], [-8.32, -0.11, 30.56], [-9.29, -0.79, 46.75], [-5.09, -4.08, 45.37], [-14.81, -11.11, 44.84], [-4.61, -1.68, 44.13], [-14.42, -8.77, 43.32], [-10.89, -1.91, 43.01], [-4.22, -3.46, 42.17], [-14.52, -10.93, 41.5], [-2.35, -2.03, 41.22], [-6.31, -2.87, 40.61], [-5.7, -10.83, 40.36], [-4.41, -1.42, 39.66], [-11.17, -0.14, 38.96], [-1.91, -1.73, 38.38], [-4.17, -3.32, 37.81], [-5.17, -10.46, 37.12], [-3.89, -1.06, 36.41], [-9.12, -0.65, 35.94], [-1.46, -1.4, 35.6], [-4.61, -3.86, 35.16], [-15.13, -11.13, 34.4], [-4.34, -1.48, 33.8], [-14.25, -8.66, 33.32], [-10.95, -1.94, 32.58], [-4.18, -3.72, 32.25], [-14.67, -10.69, 31.43], [-6.07, -2.63, 30.77]], "relaxed_positions_A": [[-10.57, -9.14, 7.01], [-8.65, -10.79, 7.7], [-8.65, -6.27, 7.75], [-10.56, -1.45, 8.83], [-10.56, -7.39, 8.94], [-8.64, -3.62, 9.69], [-8.64, -9.91, 9.97], [-10.56, -4.97, 10.72], [-10.57, -0.42, 11.06], [-8.64, -2.2, 11.74], [-10.56, -7.75, 12.74], [-8.64, -6.0, 13.39], [-8.64, -10.54, 13.67], [-10.56, -4.24, 14.51], [-10.56, -9.27, 14.76], [-8.64, -1.95, 15.41], [-8.64, -6.98, 15.66], [-10.56, -0.68, 16.51], [-10.56, -5.22, 16.78], [-8.64, -3.47, 17.43], [-10.56, -9.08, 18.46], [-8.64, -10.83, 19.12], [-8.64, -6.29, 19.39], [-10.56, -1.37, 20.24], [-10.56, -7.56, 20.48], [-8.64, -3.66, 21.14], [-8.64, -9.85, 21.38], [-10.56, -4.93, 22.23], [-10.56, -0.39, 22.5], [-8.64, -2.14, 23.15], [-10.47, -7.85, 24.13], [-8.67, -6.0, 24.86], [-8.53, -10.49, 25.08], [-10.55, -4.39, 26.09], [-10.43, -9.17, 26.21], [-8.75, -1.36, 26.83], [-8.54, -7.14, 27.05], [-4.29, -10.3, 29.27], [-10.57, -5.11, 28.49], [-8.96, -3.3, 29.05], [-6.73, -9.14, 7.01], [-4.81, -10.79, 7.7], [-4.81, -6.27, 7.75], [-6.72, -1.45, 8.83], [-6.73, -7.39, 8.94], [-4.8, -3.62, 9.69], [-4.8, -9.91, 9.97], [-6.72, -4.97, 10.72], [-6.73, -0.42, 11.06], [-4.8, -2.2, 11.74], [-6.72, -7.75, 12.74], [-4.8, -6.0, 13.39], [-4.8, -10.54, 13.67], [-6.72, -4.24, 14.51], [-6.72, -9.27, 14.76], [-4.8, -1.95, 15.41], [-4.8, -6.98, 15.66], [-6.72, -0.68, 16.51], [-6.72, -5.22, 16.78], [-4.8, -3.47, 17.43], [-6.72, -9.08, 18.46], [-4.8, -10.83, 19.12], [-4.8, -6.29, 19.39], [-6.72, -1.37, 20.24], [-6.72, -7.56, 20.48], [-4.8, -3.66, 21.14], [-4.8, -9.85, 21.38], [-6.72, -4.93, 22.23], [-6.72, -0.39, 22.5], [-4.8, -2.14, 23.15], [-6.61, -7.82, 24.15], [-4.79, -6.04, 24.73], [-4.7, -10.78, 25.52], [-6.78, -4.23, 25.8], [-6.72, -9.15, 26.28], [-4.71, -1.67, 26.58], [-4.85, -6.97, 27.06], [-6.62, -0.72, 27.88], [-6.52, -5.17, 27.99], [-4.57, -3.54, 28.42], [-14.4, -9.14, 7.01], [-12.48, -10.79, 7.7], [-12.48, -6.27, 7.75], [-2.88, -1.45, 8.83], [-2.89, -7.39, 8.94], [-12.48, -3.62, 9.69], [-12.48, -9.91, 9.97], [-2.88, -4.97, 10.72], [-2.89, -0.42, 11.06], [-0.97, -2.2, 11.74], [-2.88, -7.75, 12.74], [-12.48, -6.0, 13.39], [-12.48, -10.54, 13.67], [-2.88, -4.24, 14.51], [-14.4, -9.27, 14.76], [-0.96, -1.95, 15.41], [-12.48, -6.98, 15.66], [-2.88, -0.68, 16.51], [-2.88, -5.22, 16.78], [-12.48, -3.47, 17.43], [-14.4, -9.08, 18.46], [-12.48, -10.83, 19.12], [-12.48, -6.29, 19.39], [-2.88, -1.37, 20.24], [-2.88, -7.56, 20.48], [-12.48, -3.66, 21.14], [-12.48, -9.85, 21.38], [-2.88, -4.93, 22.23], [-2.88, -0.39, 22.5], [-0.96, -2.14, 23.15], [-2.95, -7.81, 24.22], [-12.39, -5.91, 24.86], [-12.45, -10.51, 25.15], [-2.63, -4.29, 25.83], [-14.23, -9.13, 26.32], [-0.85, -0.94, 27.68], [-12.39, -7.16, 27.01], [-3.27, -0.48, 28.2], [-2.71, -5.24, 28.09], [-12.54, -3.83, 29.37], [-5.51, -6.43, 46.8], [-12.84, -9.73, 45.42], [-7.19, -5.53, 44.9], [-12.36, -7.32, 44.18], [-6.81, -3.19, 43.37], [-7.12, -7.55, 43.06], [-11.97, -9.11, 42.22], [-6.91, -5.36, 41.55], [-10.09, -7.67, 41.27], [-14.05, -8.51, 40.66], [-9.6, -5.25, 40.41], [-12.15, -7.06, 39.71], [-7.39, -5.79, 39.01], [-9.65, -7.37, 38.43], [-11.91, -8.96, 37.86], [-9.07, -4.88, 37.17], [-11.64, -6.69, 36.47], [-5.35, -6.29, 36.0], [-9.17, -7.02, 35.63], [-12.36, -9.48, 35.21], [-7.52, -5.48, 34.44], [-12.08, -7.08, 33.86], [-6.65, -3.02, 33.41], [-7.16, -7.57, 32.61], [-11.86, -9.28, 32.24], [-6.96, -4.98, 31.66], [-13.67, -8.17, 30.63], [-7.43, -3.63, 46.8], [-3.24, -6.92, 45.42], [-9.11, -2.73, 44.9], [-2.76, -4.52, 44.18], [-8.72, -0.39, 43.37], [-9.04, -4.75, 43.06], [-2.37, -6.3, 42.22], [-8.83, -2.55, 41.55], [-12.01, -4.87, 41.27], [-4.45, -5.7, 40.66], [-11.52, -2.44, 40.41], [-2.55, -4.26, 39.71], [-9.31, -2.98, 39.01], [-11.57, -4.57, 38.43], [-2.32, -6.16, 37.86], [-10.99, -2.08, 37.17], [-2.01, -3.88, 36.5], [-7.17, -3.41, 36.11], [-11.09, -4.25, 35.64], [-2.87, -6.49, 35.2], [-9.22, -3.02, 34.45], [-2.27, -4.13, 33.89], [-8.8, -0.4, 33.3], [-9.42, -4.94, 32.58], [-2.52, -6.09, 32.25], [-8.61, -2.65, 31.48], [-4.61, -5.82, 30.64], [-3.59, -9.24, 46.8], [-7.08, -1.31, 45.42], [-5.27, -8.34, 44.9], [-10.44, -10.13, 44.18], [-4.89, -6.0, 43.37], [-5.2, -10.36, 43.06], [-6.21, -0.69, 42.22], [-4.99, -8.16, 41.55], [-8.17, -10.48, 41.27], [-8.29, -0.09, 40.66], [-7.68, -8.05, 40.41], [-10.23, -9.87, 39.71], [-5.47, -8.59, 39.01], [-7.73, -10.18, 38.43], [-6.16, -0.55, 37.86], [-7.15, -7.69, 37.17], [-9.68, -9.48, 36.5], [-3.32, -9.02, 36.11], [-7.25, -9.86, 35.64], [-6.72, -0.87, 35.22], [-5.35, -8.65, 34.46], [-9.97, -9.75, 33.9], [-4.98, -6.06, 33.32], [-5.55, -10.59, 32.64], [-6.37, -0.48, 32.25], [-4.71, -8.34, 31.56], [-8.38, -0.09, 30.57], [-9.35, -0.82, 46.8], [-5.16, -4.12, 45.42], [-14.87, -11.14, 44.9], [-4.68, -1.71, 44.18], [-14.48, -8.8, 43.37], [-10.96, -1.94, 43.06], [-4.29, -3.5, 42.22], [-14.59, -10.97, 41.55], [-2.41, -2.06, 41.27], [-6.37, -2.9, 40.66], [-5.76, -10.86, 40.41], [-4.47, -1.45, 39.71], [-11.23, -0.18, 39.01], [-1.98, -1.76, 38.43], [-4.24, -3.35, 37.86], [-5.23, -10.49, 37.17], [-3.96, -1.09, 36.46], [-9.19, -0.68, 35.99], [-1.5, -1.41, 35.63], [-4.67, -3.88, 35.21], [-15.19, -11.08, 34.47], [-4.41, -1.48, 33.85], [-14.29, -8.65, 33.36], [-10.97, -1.9, 32.58], [-4.21, -3.72, 32.26], [-14.67, -10.61, 31.45], [-6.09, -2.62, 30.77]], "largest_force_eV_per_A": 0.059}, "notes_on_the_results": {"warnings": ["The joined cell has rearranged, moving an atom of S in Sb₂S₃ by 2.5 Å, and another search could end elsewhere.", "The crystals have begun to react or mix, and the values include that. These atoms have lost at least half of their shortest bonds to their own crystal, and are bonded to the other: 1 S of Sb₂S₃ (from Sb to Nb)."]}, "run_times": ["structure search with the learned potential PET-MAD and D3 (228 atoms): 434 s on 16 vCPUs (Intel Xeon).", "r²SCAN+rVV10 potentials and edges of a bulk crystal in our DFT code (20 atoms): 6 s on 16 vCPUs (AMD EPYC).", "HSE06 band edges of a bulk crystal in our DFT code (20 atoms): 18 s on 16 vCPUs (AMD EPYC).", "r²SCAN+rVV10 relaxation of a slab in our DFT code, 3 runs (108 to 228 atoms): 172 to 2,094 s each on 16 vCPUs (AMD EPYC, Intel Xeon).", "r²SCAN+rVV10 single point of a slab in our DFT code (228 atoms): 767 s on 60 vCPUs (Intel Xeon).", "r²SCAN+rVV10 single point of a slab in our DFT code, 2 runs (108 to 120 atoms): 151 to 304 s each on 16 vCPUs (AMD EPYC, Intel Xeon)."]}